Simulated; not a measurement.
{"material": "Cmcm Pd₃Te₂(110) on R-3m RbLuS₂(0001)", "family": "metals on semiconductors and insulators", "design": {"substrate": "RbLuS2", "film": "Pd3Te2", "fit": 1}, "method": "One abrupt interface between two stoichiometric slabs in vacuum, at 0 K, with the film strained to the substrate. Indices are on the axes of each space group's standard setting. Each crystal was relaxed beforehand in r²SCAN+rVV10 in VASP. The learned potential PET-MAD ranked its faces and endings, and with D3 chose the arrangement, and but for magnetic metals and some other magnets set the film's thinning and inner displacements and each slab's far face, which DFT holds as they are. r²SCAN+rVV10 in our DFT code (PAW, 480 eV, dipole correction) relaxed up to 6 Å on each side of the interface, and the same atoms of each slab alone, for up to three pairs of endings. The values are those of the pair with the highest work of separation less the cost of its two cuts, which is the potential's less what the bare slabs gain in DFT. Band edges are those of the unstrained bulk crystals in HSE06, plus any spin–orbit shift from r²SCAN in VASP, lined up by the atoms' potentials in each slab's middle, and followed to the interface along any field there.", "check_against_measurements": {"summary": "The barriers were compared with published measurements on 249 pairs, whatever face was measured and with a pair's two barriers related by its measured gap, and were 0.45 eV off for electrons and 0.53 for holes (root mean square), with the largest misses on wide gaps. Their differences between two substrates under one metal beat predicting none, though for electrons only narrowly without the gaps of over 5 eV, but those between two metals on one substrate didn't: they were 0.44 eV off against 0.38, though 70% of those measured at 0.2 eV or more had the right sign. The works were compared with those of 62 pairs, mostly from liquid drops on ceramics or glass and then raised by 28% (the median by which the solid metals' calculated surface energies exceed their liquids' measured surface tensions), and were 0.76 J/m² too high on average, most of all on nitrides, SiC and diamond, and their differences were worse than predicting none (1.04 against 0.54 J/m²). The dipole is unchecked. Where two metals' barriers were calculated to differ by 0.65 eV or more, the measured difference was typically a third of that, so a ranking of metals is the calculation's, and may not hold in real contacts. The 25 electron barriers that were calculated at 0.6 eV or less, with 1.5 eV or more for holes, were 0.5 eV too low on average. About a fifth of the library was added after this comparison: most of its magnets, ordered alloys and semimetals, every crystal of over 24 atoms, and those with Pr, Nd or a noble gas. Eleven electron barriers with those metals, seven of them Cr's, were then 0.77 eV off, or 0.43 without Cr on BN, which was 2.2 eV too low. Three more were stopped unfinished.", "properties": {"electron barrier": {"bar": "missed, with an error in a change of substrate of 0.63 eV, against a bar of 0.40 and 1.31 for predicting no change", "least_change_taken_as_resolved": "0.65 eV"}, "hole barrier": {"bar": "missed, with an error in a change of substrate of 0.80 eV, against a bar of 0.40 and 1.71 for predicting no change", "least_change_taken_as_resolved": "0.8 eV"}}, "failed": {"a barrier's change between two metals on one substrate": "an error of 0.44 eV, against a bar of 0.40 and 0.38 for predicting no change", "work of separation": "an error in a change of 1.04 J/m², against a bar of 0.45 and 0.54 for predicting no change"}}, "known_limit": "Against measurements of liquid metals on crystals with a gap, this method's works of separation did worse than predicting no change. They are those of ideal, clean faces, and can be many times the measured ones, above all on diamond, SiC and nitrides. Where our DFT code holds a lanthanide's 4f shell in the core, it uses pslibrary's PAW files with an added f projector. That projector was set by agreement with VASP, so a repeat in VASP isn't wholly independent.", "warnings": ["The 4f electrons of Lu are held in the core, as for a trivalent atom, by pslibrary's PAW files with an added f projector that was set by agreement with VASP.", "Nothing tests how far the two crystals would react in time, or whether this interface could be grown. Other faces, endings or oxygen contents can give very different values."], "caution": "Some of these results are doubtful; see the notes after them.", "substrate": {"formula": "RbLuS2", "space_group": "R-3m", "lattice_lengths_A": [3.949, 3.949, 22.801], "face": "(0001)", "cells_in_the_ending": 2, "outer_planes_before_relaxing": "Rb, S₂ at 2.4 Å", "on_the_relaxed_bare_face": "each element's outermost atom lies at a depth of 0.0 Å for Rb, 2.1 Å for S and 3.5 Å for Lu", "hse06_gap_eV": 3.23, "r2scan_rvv10_gap_without_spin_orbit_coupling_eV": 2.69, "spin_orbit_coupling_included": true, "bare_ionisation_energy_eV": 1.71, "bare_electron_affinity_eV": -1.52}, "film": {"formula": "Pd3Te2", "space_group": "Cmcm", "lattice_lengths_A": [3.875, 12.691, 7.969], "face": "(110)", "cells_in_the_ending": 1, "outer_planes_before_relaxing": "Te, Pd₂Te at 1.2 Å, Pd₂ at 1.9 Å, Pd₂Te at 2.6 Å (the cut goes through a plane of Te₂, and leaves it partly filled, with Te)", "on_the_relaxed_bare_face": "each element's outermost atom lies at a depth of 0.0 Å for Te and 1.3 Å for Pd", "note": "The lattice lengths are the unstrained crystal's, and the bare levels the strained film's.", "bare_work_function_eV": 4.9}, "fit": "1 cell of Pd₃Te₂(110) on 4 of RbLuS₂(0001), with [1-10] along [1-100], in 54.0 Å² and 88 atoms; the film is strained by +3.1% and −0.9% in the plane and −1.1% along its normal", "values": {"electron_barrier_eV": 2.99, "hole_barrier_eV": 0.25, "work_of_separation_J_per_m2": 0.52, "shortest_distance_across_A": 3.36, "interface_dipole_eV": 3.43}, "standard_errors": {"electron_barrier_eV": 0.2, "hole_barrier_eV": 0.2, "interface_dipole_eV": 0.2}, "definitions": {"electron_barrier_eV": "The substrate's conduction edge less the Fermi level.", "hole_barrier_eV": "The Fermi level less the substrate's valence edge.", "work_of_separation_J_per_m2": "The energy to part the interface into two relaxed slabs, with the film still strained.", "shortest_distance_across_A": "The shortest distance between an atom of the substrate and one of the film.", "interface_dipole_eV": "How far joining raises the film's levels against the substrate's, from where a common vacuum level puts them.", "standard_errors": "Rough allowances for tied endings, a field in a slab, charge in r²SCAN's bands or a semimetal's gap on the k-mesh. They aren't statistical, and leave out the method's own error."}, "search": ["the learned potential PET-MAD, with D3's dispersion, relaxed 48 placings of 3 pairs of endings, and has a work of separation of 0.66 J/m² for this one", "RbLuS₂(0001) is made neutral by a partly filled outer plane, and ends, before relaxing and in 2 cells of its face, in Rb, S₂ at 2.4 Å", "Pd₃Te₂ ends, before relaxing and in one cell of its face, in Te, Pd₂Te at 1.2 Å, Pd₂ at 1.9 Å, Pd₂Te at 2.6 Å (the cut goes through a plane of Te₂, and leaves it partly filled, with Te)"], "other_endings": ["in the same DFT with Pd₃Te₂ ending in Pd₂Te, Pd₂ at 0.9 Å, Pd₂Te at 1.6 Å, Te₂ at 2.7 Å, which ranks 0.06 J/m² behind: electron barrier 2.99 eV, hole barrier 0.25 eV, dipole +3.51 eV and work of separation 0.50 J/m², with a bare work function of 4.98 eV for Pd₃Te₂ and Pd–Rb nearest across (its joined cell's furthest atom, of Pd, moved 0.68 Å; less sure, for charge in r²SCAN's own bands, states deep in a bare slab's gap and a rearranged bare slab)", "in the same DFT with Pd₃Te₂ ending in Te₂, Pd₂Te at 1.2 Å, Pd₂ at 1.9 Å, Pd₂Te at 2.6 Å, which ranks 0.15 J/m² behind: electron barrier 2.99 eV, hole barrier 0.25 eV, dipole +3.19 eV and work of separation 0.40 J/m², with a bare work function of 4.66 eV for Pd₃Te₂ and Te–Rb nearest across (its joined cell's furthest atom, of Te, moved 0.31 Å; less sure, for charge in r²SCAN's own bands, states deep in a bare slab's gap and a rearranged bare slab)"], "bonding": "shortest distance across 3.36 Å (Pd–Rb, the film's atom first); contacts within 1.17 times their covalent radii and 0.7 Å of both atoms' shortest: Pd–Rb 7.4 per nm² at 3.36–4.09 Å, Te–Rb 7.4 per nm² at 3.69–3.87 Å", "structure": {"cell_A": [[-5.923, -3.42, 0.0], [3.949, -6.839, 0.0], [0.0, 0.0, 51.2]], "symbols": "Rb S S Lu Lu S S Rb Rb S S Lu Lu S S Rb Rb S S Lu Lu S S Rb Rb S S Lu Lu S S Rb Rb S S Lu Lu S S Rb Rb S S Lu Lu S S Rb Te Te Pd Pd Pd Pd Pd Pd Te Te Te Te Pd Pd Pd Pd Pd Pd Te Te Te Te Pd Pd Pd Pd Pd Pd Te Te Te Te Pd Pd Pd Pd Pd Pd Te Te", "substrate_atoms": 48, "positions_from_the_learned_potential_A": [[-2.0, -3.43, 6.54], [-3.96, -4.56, 8.62], [1.97, -7.98, 8.61], [0.01, -2.28, 10.06], [-0.02, -9.13, 10.08], [-1.97, -3.42, 11.52], [3.94, -6.84, 11.52], [-1.97, -1.14, 13.84], [-3.95, -4.56, 13.84], [-3.95, -2.28, 16.2], [0.0, -2.28, 16.2], [-5.92, -3.42, 17.64], [-1.97, -3.42, 17.64], [-1.97, -1.14, 19.08], [-3.95, -4.56, 19.08], [-0.0, -2.28, 21.44], [-3.95, -2.28, 21.44], [-1.98, -3.43, 23.69], [3.94, -6.84, 23.68], [-3.97, -4.58, 25.15], [-1.97, -1.15, 25.19], [-0.01, -2.28, 26.58], [-3.96, -2.31, 26.58], [-4.31, -4.47, 28.97], [-0.02, -6.85, 6.54], [-1.98, -7.98, 8.62], [-0.0, -4.56, 8.61], [1.98, -5.69, 10.06], [-2.0, -5.71, 10.08], [0.0, -6.84, 11.52], [1.96, -3.42, 11.52], [-0.0, -4.56, 13.84], [-1.97, -7.98, 13.84], [-1.97, -5.7, 16.2], [1.97, -5.7, 16.2], [-3.95, -6.84, 17.64], [-0.0, -6.84, 17.64], [-0.0, -4.56, 19.08], [-1.97, -7.98, 19.08], [1.97, -5.7, 21.44], [-1.97, -5.7, 21.44], [-0.01, -6.84, 23.71], [1.97, -3.43, 23.69], [-1.99, -7.98, 25.2], [-0.01, -4.56, 25.23], [1.99, -5.7, 26.58], [-2.01, -5.69, 26.62], [0.12, -6.89, 28.77], [-2.27, -2.75, 44.66], [3.46, -6.12, 44.11], [1.49, -4.59, 43.19], [-0.1, -1.88, 43.34], [1.26, -7.44, 43.16], [-1.37, -4.45, 42.82], [-1.61, -7.47, 42.47], [-4.13, -3.05, 42.62], [-3.67, -5.74, 42.26], [-1.69, -2.31, 41.1], [0.25, -5.87, 41.25], [-1.46, -9.11, 40.31], [2.24, -4.03, 40.04], [0.82, -1.56, 40.03], [2.21, -6.94, 39.49], [-0.6, -4.04, 39.26], [-0.65, -6.98, 38.78], [-3.14, -2.62, 38.78], [-2.85, -5.33, 38.54], [-0.68, -1.8, 37.56], [1.29, -5.22, 37.56], [-0.48, -8.53, 36.58], [-2.68, -6.89, 36.33], [-4.14, -4.41, 36.33], [3.19, -6.42, 35.87], [0.34, -3.45, 35.61], [0.35, -6.39, 35.12], [-2.18, -2.04, 35.06], [-1.87, -4.78, 34.79], [0.39, -1.19, 33.85], [2.26, -4.59, 34.04], [0.22, -7.99, 32.88], [-1.89, -6.25, 32.44], [-3.26, -3.79, 32.62], [-1.99, -9.36, 32.24], [1.21, -2.87, 31.96], [1.05, -5.76, 31.81], [-1.37, -1.61, 31.93], [-1.03, -4.07, 31.01], [-3.08, -7.78, 30.4]], "relaxed_positions_A": [[-2.0, -3.43, 6.54], [-3.96, -4.56, 8.62], [1.97, -7.98, 8.61], [0.01, -2.28, 10.06], [-0.02, -9.13, 10.08], [-1.97, -3.42, 11.52], [3.94, -6.84, 11.52], [-1.97, -1.14, 13.84], [-3.95, -4.56, 13.84], [-3.95, -2.28, 16.2], [0.0, -2.28, 16.2], [-5.92, -3.42, 17.64], [-1.97, -3.42, 17.64], [-1.97, -1.14, 19.08], [-3.95, -4.56, 19.08], [0.0, -2.28, 21.44], [-3.95, -2.28, 21.44], [-1.97, -3.43, 23.78], [3.94, -6.84, 23.78], [-3.96, -4.59, 25.2], [-1.96, -1.15, 25.24], [-0.01, -2.29, 26.63], [-3.95, -2.31, 26.62], [-4.33, -4.42, 29.0], [-0.02, -6.85, 6.54], [-1.98, -7.98, 8.62], [-0.0, -4.56, 8.61], [1.98, -5.69, 10.06], [-2.0, -5.71, 10.08], [0.0, -6.84, 11.52], [1.96, -3.42, 11.52], [0.0, -4.56, 13.84], [-1.97, -7.98, 13.84], [-1.97, -5.7, 16.2], [1.97, -5.7, 16.2], [-3.95, -6.84, 17.64], [0.0, -6.84, 17.64], [0.0, -4.56, 19.08], [-1.97, -7.98, 19.08], [1.97, -5.7, 21.44], [-1.97, -5.7, 21.44], [-0.01, -6.84, 23.8], [1.97, -3.44, 23.78], [-1.98, -7.98, 25.26], [-0.01, -4.56, 25.28], [1.99, -5.7, 26.65], [-2.01, -5.7, 26.68], [0.13, -6.92, 28.8], [-2.28, -2.69, 44.65], [3.45, -6.06, 44.11], [1.48, -4.53, 43.18], [-0.11, -1.82, 43.33], [1.26, -7.38, 43.15], [-1.38, -4.39, 42.82], [-1.62, -7.41, 42.46], [-4.13, -2.99, 42.61], [-3.67, -5.68, 42.26], [-1.7, -2.25, 41.1], [0.24, -5.81, 41.25], [-1.47, -9.05, 40.3], [2.24, -3.97, 40.03], [0.81, -1.5, 40.02], [2.2, -6.88, 39.49], [-0.6, -3.98, 39.25], [-0.66, -6.92, 38.78], [-3.15, -2.56, 38.77], [-2.86, -5.27, 38.53], [-0.69, -1.74, 37.56], [1.29, -5.17, 37.55], [-0.48, -8.48, 36.57], [-2.69, -6.83, 36.33], [-4.14, -4.35, 36.33], [3.22, -6.37, 35.89], [0.34, -3.38, 35.61], [0.38, -6.38, 35.12], [-2.18, -2.06, 35.08], [-1.84, -4.76, 34.76], [0.37, -1.17, 33.85], [2.22, -4.6, 34.08], [0.23, -7.99, 32.87], [-1.86, -6.26, 32.41], [-3.27, -3.8, 32.61], [-1.98, -9.35, 32.24], [1.2, -2.88, 31.96], [1.02, -5.71, 31.81], [-1.36, -1.66, 31.93], [-1.01, -4.09, 30.96], [-3.08, -7.75, 30.43]], "largest_force_eV_per_A": 0.023}, "notes_on_the_results": {"warnings": ["Alone, the slab of RbLuS₂ has states deep in its gap, as a face that isn't fully reconstructed does. Its bare levels, the dipole and the work may therefore be far from a real surface's, and so may the line-up where the crystals hardly bond.", "The Fermi level has reached r²SCAN's own valence band, whose carriers hold it back, so the barriers are less sure. The edges are read just behind the relaxed atoms.", "The joined cell has rearranged, moving an atom of Rb in RbLuS₂ by 2.6 Å, and another search could end elsewhere.", "Alone, the slab of RbLuS₂ has rearranged, moving an atom of Rb by 2.4 Å, much as in the joined cell. Its bare levels are that slab's, and the work is measured against it."]}, "run_times": ["structure search with the learned potential PET-MAD and D3 (88 atoms): 147 s on 16 vCPUs (AMD EPYC).", "r²SCAN+rVV10 potentials and edges of a bulk crystal in our DFT code (4 atoms): 9 s on 16 vCPUs (AMD EPYC).", "HSE06 band edges of a bulk crystal in our DFT code (4 atoms): 22 s on 16 vCPUs (AMD EPYC).", "r²SCAN+rVV10 relaxation of a slab in our DFT code, 4 runs (48 to 88 atoms): 64 to 1,181 s each on 16 vCPUs (AMD EPYC).", "r²SCAN+rVV10 single point of a slab in our DFT code, 4 runs (48 to 88 atoms): 103 to 2,830 s each on 16 vCPUs (AMD EPYC).", "r²SCAN+rVV10 relaxation of a slab in our DFT code, 3 runs (40 atoms): 61 to 72 s each on 16 vCPUs (AMD EPYC, Intel Xeon).", "r²SCAN+rVV10 single point of a slab in our DFT code, 3 runs (40 atoms): 41 to 61 s each on 16 vCPUs (AMD EPYC)."]}